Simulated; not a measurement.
{"material": "Fm-3m CrN(100) on P-4m2 Ga₂AsP(100) [zincblende (110)]", "family": "junctions of semiconductors and insulators", "design": {"substrate": "Ga2AsP", "film": "CrN", "fit": 1}, "method": "One abrupt interface between two stoichiometric slabs in vacuum, at 0 K, with the film strained to the substrate. Indices are on the axes of each space group's standard setting. Each crystal was relaxed beforehand in r²SCAN+rVV10 in VASP. The learned potential PET-MAD ranked its faces and endings, and with D3 chose the arrangement, and but for magnetic metals and some other magnets set the film's thinning and inner displacements and each slab's far face, which DFT holds as they are. r²SCAN+rVV10 in our DFT code (PAW, 480 eV, dipole correction) relaxed up to 6 Å on each side of the interface, and the same atoms of each slab alone, for up to three pairs of endings. The values are those of the pair with the highest work of separation less the cost of its two cuts, which is the potential's less what the bare slabs gain in DFT. Band edges are those of the unstrained bulk crystals in HSE06, plus any spin–orbit shift from r²SCAN in VASP, lined up by the atoms' potentials in each slab's middle, and followed to the interface along any field there.", "check_against_measurements": {"summary": "The valence offsets were compared with published measurements on 103 pairs, whatever face was measured, and the conduction offsets on 40, many of them derived from measured gaps. They were 0.91 and 0.93 eV off (root mean square). Half of the valence offsets were within 0.38 eV, but 19 missed by over 1 eV, and the worst by 3.9 eV. Sorted afterwards, those with a face that is said to be made neutral by a partly filled plane, or with a warning of a field, did no better than predicting no change, and those with a gap of over 6 eV were about 1.2 eV off. The work and the dipole are unchecked. About a fifth of the library was added after this comparison: most of its magnets, ordered alloys and semimetals, every crystal of over 24 atoms, and those with Pr, Nd or a noble gas.", "properties": {"valence offset": {"bar": "missed, with a mean error in a change of 0.92 eV, against a bar of 0.35 and 1.76 for predicting no change", "least_change_taken_as_resolved": "0.95 eV"}, "conduction offset": {"bar": "missed, with a mean error in a change of 0.70 eV, against a bar of 0.35 and 1.42 for predicting no change", "least_change_taken_as_resolved": "0.95 eV"}}}, "known_limit": "Our DFT code often warns that a k-mesh, which is shifted off Γ, lacks the crystal's symmetry. For 107 bulk crystals with that warning, the HSE06 gaps were within 0.1 eV of VASP's. Its effect on the slabs is untested.", "warnings": ["Real CrN has another antiferromagnetic order than this one.", "HSE06 can miss a magnet's gap by over 1 eV. It makes those of iron(III)'s and chromium(III)'s oxides too wide, and those of manganese(II)'s compounds too narrow.", "Under this face, Ga₂AsP's ordered cell has planes with unlike shares of As and P, where a random alloy's are alike. So its bare levels and the values belong to this ordering and ending, and needn't be the alloy's.", "Ga₂AsP is a small ordered cell, which stands for a crystal whose mixed atoms are usually disordered. Its gap and band edges may differ from a random one's by a few tenths of an eV.", "Nothing tests how far the two crystals would react in time, or whether this interface could be grown. Other faces, endings or oxygen contents can give very different values."], "caution": "Some of these results are doubtful; see the notes after them.", "substrate": {"formula": "Ga2AsP", "space_group": "P-4m2", "lattice_lengths_A": [3.912, 3.912, 5.561], "face": "(100)", "cells_in_the_ending": 1, "outer_planes_before_relaxing": "GaP, GaAs at 2.0 Å", "on_the_relaxed_bare_face": "each element's outermost atom lies at a depth of 0.0 Å for P, 0.5 Å for Ga and 2.1 Å for As", "hse06_gap_eV": 1.76, "r2scan_rvv10_gap_without_spin_orbit_coupling_eV": 1.45, "spin_orbit_coupling_included": true, "bare_ionisation_energy_eV": 5.4, "bare_electron_affinity_eV": 3.64}, "film": {"formula": "CrN", "space_group": "Fm-3m", "lattice_lengths_A": [4.15, 4.15, 4.15], "face": "(100)", "cells_in_the_ending": 1, "outer_planes_before_relaxing": "Cr₂N₂, Cr₂N₂ at 2.1 Å", "on_the_relaxed_bare_face": "each element's outermost atom lies at a depth of 0.0 Å for N and 0.1 Å for Cr", "space_group_note": "The group is that without the spins. The cell was relaxed in a magnetic order of lower symmetry.", "note": "The lattice lengths are the unstrained crystal's, and the bare levels the strained film's.", "hse06_gap_eV": 1.62, "r2scan_rvv10_gap_without_spin_orbit_coupling_eV": 0.29, "spin_orbit_coupling_included": false, "bare_ionisation_energy_eV": 4.82, "bare_electron_affinity_eV": 3.2}, "fit": "4 cells of CrN(100) on 3 of Ga₂AsP(100), with [01-1] along [001], in 65.3 Å² and 248 atoms; the film is strained by −1.7% and −3.5% in the plane and +2.9% along its normal", "values": {"valence_offset_eV": -0.4, "conduction_offset_eV": -0.54, "work_of_separation_J_per_m2": 0.89, "shortest_distance_across_A": 2.46, "interface_dipole_eV": -0.98, "alignment": "staggered (type II), with the lower conduction edge in CrN and the higher valence edge in Ga₂AsP"}, "standard_errors": {}, "definitions": {"valence_offset_eV": "The film's valence edge less the substrate's.", "conduction_offset_eV": "The film's conduction edge less the substrate's.", "work_of_separation_J_per_m2": "The energy to part the interface into two relaxed slabs, with the film still strained.", "shortest_distance_across_A": "The shortest distance between an atom of the substrate and one of the film.", "interface_dipole_eV": "How far joining raises the film's levels against the substrate's, from where a common vacuum level puts them."}, "search": ["the learned potential PET-MAD, with D3's dispersion, relaxed 32 placings of 2 pairs of endings, and has a work of separation of 0.45 J/m² for this one", "Ga₂AsP ends, before relaxing and in one cell of its face, in GaP, GaAs at 2.0 Å", "CrN ends, before relaxing and in one cell of its face, in Cr₂N₂, Cr₂N₂ at 2.1 Å", "Ga₂AsP's indices are on its ordered cell's axes, and its (100) is the (110) face of its parent zincblende", "the potential has no spin, and was given Al in place of Cr", "in the search, magnetic CrN kept its bulk's structure throughout"], "other_endings": ["in the same DFT with Ga₂AsP ending in GaAs, GaP at 2.0 Å, which ranks 0.11 J/m² behind: valence offset −0.31 eV, conduction offset −0.45 eV, dipole −0.88 eV and work of separation 0.78 J/m², with a bare ionisation energy of 5.39 eV for Ga₂AsP and Cr–Ga nearest across (its joined cell's furthest atom, of Ga, moved 0.57 Å; less sure, for next to no gap in the joined cell and states deep in a bare slab's gap)"], "bonding": "shortest distance across 2.46 Å (Cr–P, the film's atom first); contacts within 1.17 times their covalent radii and 0.7 Å of both atoms' shortest: Cr–P 4.6 per nm² at 2.46–2.56 Å, Cr–Ga 1.5 per nm² at 2.51 Å", "magnetism": ["bulk CrN is antiferromagnetic, with 2.8 µB on Cr, which came lowest from 3 collinear starts in VASP's r²SCAN before it was relaxed, by 23 meV for each magnetic atom; longer and non-collinear orders weren't tried, and the real crystal's may differ", "in our DFT code's spheres, which differ from VASP's, its magnetic atoms nearest the interface have 2.0 to 2.3 µB on Cr, against 2.2 µB on Cr at the bare face; inside the slab they have 2.3 µB on Cr", "CrN's cells are counted as magnetic ones, and its slab's moments needn't cancel", "with spins started as in the bulk, the joined cell has 0.8 µB, and its parts 0.0"], "moments_of_the_structures_atoms_bohr_magnetons": [0.0, 0.0, 0.0, 0.0, -0.0, 0.0, 0.0, -0.0, -0.0, 0.0, 0.0, -0.0, -0.0, 0.0, 0.0, -0.0, -0.0, 0.0, 0.0, -0.0, 0.0, 0.01, 0.01, -0.02, 0.0, 0.0, 0.0, -0.0, -0.0, 0.0, 0.0, -0.0, -0.0, 0.0, 0.0, -0.0, -0.0, 0.0, 0.0, -0.0, -0.0, 0.0, 0.0, -0.0, 0.0, 0.0, 0.02, -0.02, 0.0, 0.0, 0.0, -0.0, -0.0, 0.0, 0.0, -0.0, -0.0, 0.0, 0.0, -0.0, -0.0, 0.0, 0.0, -0.0, -0.0, 0.0, 0.0, -0.0, -0.0, 0.01, 0.01, -0.02, 2.33, -0.01, -2.33, 0.01, 2.28, 0.04, -2.28, -0.04, 2.29, -0.0, -2.3, 0.0, 2.3, -0.0, -2.3, 0.0, 2.3, 0.0, -2.3, -0.0, 2.3, 0.0, -2.3, -0.0, 2.3, 0.0, -2.3, -0.0, 2.29, 0.0, -2.28, -0.0, 2.28, 0.01, -2.27, 0.0, 2.24, 0.01, -2.24, 0.03, 2.27, 0.01, -2.19, 0.0, 2.33, -0.01, -2.33, 0.01, 2.28, 0.04, -2.28, -0.04, 2.29, -0.0, -2.3, 0.0, 2.3, -0.0, -2.3, 0.0, 2.3, 0.0, -2.3, -0.0, 2.3, 0.0, -2.3, -0.0, 2.3, 0.0, -2.29, -0.0, 2.29, 0.01, -2.28, -0.0, 2.27, 0.01, -2.26, 0.0, 2.24, 0.01, -2.24, 0.03, 2.29, 0.01, -2.24, 0.0, 2.33, -0.01, -2.33, 0.01, 2.28, 0.04, -2.28, -0.04, 2.29, -0.0, -2.29, 0.0, 2.3, -0.0, -2.3, 0.0, 2.3, 0.0, -2.3, -0.0, 2.3, 0.0, -2.29, -0.0, 2.29, 0.0, -2.29, -0.0, 2.28, 0.01, -2.28, -0.01, 2.26, 0.01, -2.26, -0.01, 2.22, -0.01, -2.16, -0.01, 2.27, 0.04, -2.19, 0.01, 2.33, -0.01, -2.33, 0.01, 2.28, 0.04, -2.28, -0.04, 2.29, -0.0, -2.3, 0.0, 2.3, -0.0, -2.3, 0.0, 2.3, 0.0, -2.3, -0.0, 2.3, 0.0, -2.29, -0.0, 2.3, 0.0, -2.29, -0.0, 2.28, 0.01, -2.28, -0.0, 2.27, 0.01, -2.26, -0.01, 2.22, 0.01, -2.16, 0.03, 2.23, 0.04, -2.05, 0.01], "structure": {"cell_A": [[0.0, 5.561, 0.0], [-11.737, 0.0, 0.0], [0.0, 0.0, 60.48]], "symbols": "Ga As Ga P Ga As Ga P Ga As Ga P Ga As Ga P Ga As Ga P Ga As Ga P Ga As Ga P Ga As Ga P Ga As Ga P Ga As Ga P Ga As Ga P Ga As Ga P Ga As Ga P Ga As Ga P Ga As Ga P Ga As Ga P Ga As Ga P Ga As Ga P Cr N Cr N Cr N Cr N Cr N Cr N Cr N Cr N Cr N Cr N Cr N Cr N Cr N Cr N Cr N Cr N Cr N Cr N Cr N Cr N Cr N Cr N Cr N Cr N Cr N Cr N Cr N Cr N Cr N Cr N Cr N Cr N Cr N Cr N Cr N Cr N Cr N Cr N Cr N Cr N Cr N Cr N Cr N Cr N Cr N Cr N Cr N Cr N Cr N Cr N Cr N Cr N Cr N Cr N Cr N Cr N Cr N Cr N Cr N Cr N Cr N Cr N Cr N Cr N Cr N Cr N Cr N Cr N Cr N Cr N Cr N Cr N Cr N Cr N Cr N Cr N Cr N Cr N Cr N Cr N Cr N Cr N Cr N Cr N Cr N Cr N Cr N Cr N", "substrate_atoms": 72, "positions_from_the_learned_potential_A": [[-5.87, 4.55, 7.89], [-7.82, 0.17, 7.16], [-7.82, 1.43, 9.28], [-5.86, 2.78, 9.43], [-5.86, 4.15, 11.38], [-7.82, 0.04, 11.32], [-7.82, 1.44, 13.3], [-5.87, 2.78, 13.3], [-5.87, 4.12, 15.26], [-7.82, 0.0, 15.26], [-7.82, 1.44, 17.22], [-5.87, 2.78, 17.22], [-5.87, 4.12, 19.17], [-7.82, 0.0, 19.17], [-7.82, 1.44, 21.13], [-5.87, 2.78, 21.13], [-5.87, 4.12, 23.09], [-7.82, 0.0, 23.09], [-7.83, 1.44, 25.03], [-5.87, 2.78, 25.04], [-5.89, 4.09, 27.02], [-7.84, 5.53, 26.99], [-7.85, 1.73, 28.59], [-5.91, 2.9, 29.06], [-1.96, 4.55, 7.89], [-3.91, 0.17, 7.16], [-3.91, 1.43, 9.28], [-1.95, 2.78, 9.43], [-1.95, 4.15, 11.38], [-3.91, 0.04, 11.32], [-3.91, 1.44, 13.3], [-1.96, 2.78, 13.3], [-1.96, 4.12, 15.26], [-3.91, 0.0, 15.26], [-3.91, 1.44, 17.22], [-1.96, 2.78, 17.22], [-1.96, 4.12, 19.17], [-3.91, 0.0, 19.17], [-3.91, 1.44, 21.13], [-1.96, 2.78, 21.13], [-1.96, 4.12, 23.09], [-3.91, 0.0, 23.09], [-3.91, 1.43, 25.04], [-1.96, 2.78, 25.04], [-1.95, 4.09, 27.01], [-3.92, 5.52, 27.02], [-3.92, 1.77, 28.58], [-1.93, 2.9, 29.07], [-9.78, 4.55, 7.89], [-11.74, 0.17, 7.16], [-11.73, 1.43, 9.28], [-9.78, 2.78, 9.43], [-9.78, 4.15, 11.38], [-11.73, 0.04, 11.32], [0.0, 1.44, 13.3], [-9.78, 2.78, 13.3], [-9.78, 4.12, 15.26], [0.0, 0.0, 15.26], [0.0, 1.44, 17.22], [-9.78, 2.78, 17.22], [-9.78, 4.12, 19.17], [0.0, 0.0, 19.17], [0.0, 1.44, 21.13], [-9.78, 2.78, 21.13], [-9.78, 4.12, 23.09], [0.0, 0.0, 23.09], [-0.0, 1.44, 25.03], [-9.79, 2.78, 25.05], [-9.79, 4.09, 27.04], [-0.0, 5.53, 26.99], [-11.73, 1.73, 28.6], [-9.79, 2.89, 29.09], [-9.81, 1.43, 53.32], [-8.34, 0.03, 53.32], [-9.81, 4.21, 53.32], [-8.34, 2.82, 53.32], [-8.34, 5.5, 51.19], [-9.81, 4.11, 51.19], [-8.34, 2.71, 51.19], [-9.81, 1.32, 51.19], [-9.81, 4.0, 49.06], [-8.34, 2.61, 49.06], [-9.81, 1.22, 49.06], [-8.34, 5.39, 49.06], [-8.34, 2.51, 46.92], [-9.81, 1.12, 46.92], [-8.34, 5.29, 46.92], [-9.81, 3.9, 46.92], [-9.81, 1.02, 44.79], [-8.34, 5.19, 44.79], [-9.81, 3.8, 44.79], [-8.34, 2.41, 44.79], [-8.34, 5.09, 42.66], [-9.81, 3.7, 42.66], [-8.34, 2.31, 42.66], [-9.81, 0.92, 42.66], [-9.81, 3.6, 40.53], [-8.34, 2.21, 40.53], [-9.81, 0.82, 40.53], [-8.34, 4.99, 40.53], [-8.34, 2.11, 38.4], [-9.81, 0.72, 38.4], [-8.34, 4.89, 38.4], [-9.81, 3.5, 38.4], [-9.81, 0.62, 36.26], [-8.34, 4.79, 36.26], [-9.81, 3.4, 36.26], [-8.34, 2.01, 36.26], [-8.34, 4.69, 34.13], [-9.81, 3.3, 34.13], [-8.34, 1.91, 34.13], [-9.81, 0.52, 34.13], [-6.88, 3.2, 32.0], [-8.34, 1.81, 32.0], [-6.88, 0.42, 32.0], [-8.34, 4.59, 32.0], [-1.01, 1.43, 53.32], [-11.28, 0.03, 53.32], [-1.01, 4.21, 53.32], [-11.28, 2.82, 53.32], [-11.28, 5.5, 51.19], [-1.01, 4.11, 51.19], [-11.28, 2.71, 51.19], [-1.01, 1.32, 51.19], [-1.01, 4.0, 49.06], [-11.28, 2.61, 49.06], [-1.01, 1.22, 49.06], [-11.28, 5.39, 49.06], [-11.28, 2.51, 46.92], [-1.01, 1.12, 46.92], [-11.28, 5.29, 46.92], [-1.01, 3.9, 46.92], [-1.01, 1.02, 44.79], [-11.28, 5.19, 44.79], [-1.01, 3.8, 44.79], [-11.28, 2.41, 44.79], [-11.28, 5.09, 42.66], [-1.01, 3.7, 42.66], [-11.28, 2.31, 42.66], [-1.01, 0.92, 42.66], [-1.01, 3.6, 40.53], [-11.28, 2.21, 40.53], [-1.01, 0.82, 40.53], [-11.28, 4.99, 40.53], [-11.28, 2.11, 38.4], [-1.01, 0.72, 38.4], [-11.28, 4.89, 38.4], [-1.01, 3.5, 38.4], [-1.01, 0.62, 36.26], [-11.28, 4.79, 36.26], [-1.01, 3.4, 36.26], [-11.28, 2.01, 36.26], [-11.28, 4.69, 34.13], [-1.01, 3.3, 34.13], [-11.28, 1.91, 34.13], [-1.01, 0.52, 34.13], [-9.81, 3.2, 32.0], [-11.28, 1.81, 32.0], [-9.81, 0.42, 32.0], [-11.28, 4.59, 32.0], [-3.94, 1.43, 53.32], [-2.48, 0.03, 53.32], [-3.94, 4.21, 53.32], [-2.48, 2.82, 53.32], [-2.48, 5.5, 51.19], [-3.94, 4.11, 51.19], [-2.48, 2.71, 51.19], [-3.94, 1.32, 51.19], [-3.94, 4.0, 49.06], [-2.48, 2.61, 49.06], [-3.94, 1.22, 49.06], [-2.48, 5.39, 49.06], [-2.48, 2.51, 46.92], [-3.94, 1.12, 46.92], [-2.48, 5.29, 46.92], [-3.94, 3.9, 46.92], [-3.94, 1.02, 44.79], [-2.48, 5.19, 44.79], [-3.94, 3.8, 44.79], [-2.48, 2.41, 44.79], [-2.48, 5.09, 42.66], [-3.94, 3.7, 42.66], [-2.48, 2.31, 42.66], [-3.94, 0.92, 42.66], [-3.94, 3.6, 40.53], [-2.48, 2.21, 40.53], [-3.94, 0.82, 40.53], [-2.48, 4.99, 40.53], [-2.48, 2.11, 38.4], [-3.94, 0.72, 38.4], [-2.48, 4.89, 38.4], [-3.94, 3.5, 38.4], [-3.94, 0.62, 36.26], [-2.48, 4.79, 36.26], [-3.94, 3.4, 36.26], [-2.48, 2.01, 36.26], [-2.48, 4.69, 34.13], [-3.94, 3.3, 34.13], [-2.48, 1.91, 34.13], [-3.94, 0.52, 34.13], [-1.01, 3.2, 32.0], [-2.48, 1.81, 32.0], [-1.01, 0.42, 32.0], [-2.48, 4.59, 32.0], [-6.88, 1.43, 53.32], [-5.41, 0.03, 53.32], [-6.88, 4.21, 53.32], [-5.41, 2.82, 53.32], [-5.41, 5.5, 51.19], [-6.88, 4.11, 51.19], [-5.41, 2.71, 51.19], [-6.88, 1.32, 51.19], [-6.88, 4.0, 49.06], [-5.41, 2.61, 49.06], [-6.88, 1.22, 49.06], [-5.41, 5.39, 49.06], [-5.41, 2.51, 46.92], [-6.88, 1.12, 46.92], [-5.41, 5.29, 46.92], [-6.88, 3.9, 46.92], [-6.88, 1.02, 44.79], [-5.41, 5.19, 44.79], [-6.88, 3.8, 44.79], [-5.41, 2.41, 44.79], [-5.41, 5.09, 42.66], [-6.88, 3.7, 42.66], [-5.41, 2.31, 42.66], [-6.88, 0.92, 42.66], [-6.88, 3.6, 40.53], [-5.41, 2.21, 40.53], [-6.88, 0.82, 40.53], [-5.41, 4.99, 40.53], [-5.41, 2.11, 38.4], [-6.88, 0.72, 38.4], [-5.41, 4.89, 38.4], [-6.88, 3.5, 38.4], [-6.88, 0.62, 36.26], [-5.41, 4.79, 36.26], [-6.88, 3.4, 36.26], [-5.41, 2.01, 36.26], [-5.41, 4.69, 34.13], [-6.88, 3.3, 34.13], [-5.41, 1.91, 34.13], [-6.88, 0.52, 34.13], [-3.94, 3.2, 32.0], [-5.41, 1.81, 32.0], [-3.94, 0.42, 32.0], [-5.41, 4.59, 32.0]], "relaxed_positions_A": [[-5.87, 4.55, 7.89], [-7.82, 0.17, 7.16], [-7.82, 1.43, 9.28], [-5.86, 2.78, 9.43], [-5.86, 4.15, 11.38], [-7.82, 0.04, 11.32], [-7.82, 1.44, 13.3], [-5.87, 2.78, 13.3], [-5.87, 4.12, 15.26], [-7.82, 0.0, 15.26], [-7.82, 1.44, 17.22], [-5.87, 2.78, 17.22], [-5.87, 4.12, 19.17], [-7.82, 0.0, 19.17], [-7.82, 1.44, 21.13], [-5.87, 2.78, 21.13], [-5.87, 4.12, 23.09], [-7.82, 0.0, 23.09], [-7.81, 1.46, 25.04], [-5.86, 2.79, 25.05], [-5.85, 4.11, 27.03], [-7.82, 5.54, 26.99], [-7.85, 1.7, 28.67], [-5.9, 2.84, 29.01], [-1.96, 4.55, 7.89], [-3.91, 0.17, 7.16], [-3.91, 1.43, 9.28], [-1.95, 2.78, 9.43], [-1.95, 4.15, 11.38], [-3.91, 0.04, 11.32], [-3.91, 1.44, 13.3], [-1.96, 2.78, 13.3], [-1.96, 4.12, 15.26], [-3.91, 0.0, 15.26], [-3.91, 1.44, 17.22], [-1.96, 2.78, 17.22], [-1.96, 4.12, 19.17], [-3.91, 0.0, 19.17], [-3.91, 1.44, 21.13], [-1.96, 2.78, 21.13], [-1.96, 4.12, 23.09], [-3.91, 0.0, 23.09], [-3.92, 1.43, 25.06], [-1.97, 2.79, 25.05], [-1.98, 4.11, 27.04], [-3.92, 5.57, 27.03], [-3.92, 1.31, 29.11], [-1.94, 2.83, 29.01], [-9.78, 4.55, 7.89], [-11.74, 0.17, 7.16], [-11.73, 1.43, 9.28], [-9.78, 2.78, 9.43], [-9.78, 4.15, 11.38], [-11.73, 0.04, 11.32], [0.0, 1.44, 13.3], [-9.78, 2.78, 13.3], [-9.78, 4.12, 15.26], [0.0, 0.0, 15.26], [0.0, 1.44, 17.22], [-9.78, 2.78, 17.22], [-9.78, 4.12, 19.17], [0.0, 0.0, 19.17], [0.0, 1.44, 21.13], [-9.78, 2.78, 21.13], [-9.78, 4.12, 23.09], [0.0, 0.0, 23.09], [-0.02, 1.45, 25.04], [-9.78, 2.78, 25.03], [-9.79, 4.17, 26.94], [-0.02, 5.54, 26.99], [-11.72, 1.69, 28.67], [-9.79, 2.91, 28.94], [-9.8, 1.49, 52.69], [-8.33, 0.1, 52.69], [-9.8, 4.27, 52.69], [-8.33, 2.88, 52.69], [-8.33, 5.56, 50.56], [-9.8, 4.17, 50.56], [-8.33, 2.78, 50.56], [-9.8, 1.39, 50.56], [-9.8, 4.07, 48.43], [-8.33, 2.68, 48.43], [-9.8, 1.29, 48.43], [-8.33, 5.46, 48.43], [-8.33, 2.58, 46.3], [-9.8, 1.19, 46.3], [-8.33, 5.36, 46.3], [-9.8, 3.97, 46.3], [-9.8, 1.09, 44.17], [-8.33, 5.26, 44.17], [-9.8, 3.87, 44.17], [-8.33, 2.48, 44.17], [-8.33, 5.16, 42.03], [-9.8, 3.77, 42.03], [-8.33, 2.38, 42.03], [-9.8, 0.99, 42.03], [-9.8, 3.67, 39.9], [-8.33, 2.28, 39.9], [-9.8, 0.89, 39.9], [-8.33, 5.06, 39.9], [-8.33, 2.18, 37.77], [-9.8, 0.79, 37.77], [-8.33, 4.96, 37.77], [-9.8, 3.57, 37.77], [-9.8, 0.67, 35.67], [-8.33, 4.85, 35.69], [-9.8, 3.46, 35.66], [-8.33, 2.06, 35.68], [-8.33, 4.71, 33.54], [-9.8, 3.34, 33.56], [-8.33, 1.97, 33.55], [-9.8, 0.57, 33.53], [-6.78, 3.26, 31.38], [-8.3, 1.83, 31.46], [-6.84, 0.44, 31.59], [-8.31, 4.63, 31.5], [-1.0, 1.49, 52.69], [-11.27, 0.1, 52.69], [-1.0, 4.27, 52.69], [-11.27, 2.88, 52.69], [-11.27, 5.56, 50.56], [-1.0, 4.17, 50.56], [-11.27, 2.78, 50.56], [-1.0, 1.39, 50.56], [-1.0, 4.07, 48.43], [-11.27, 2.68, 48.43], [-1.0, 1.29, 48.43], [-11.27, 5.46, 48.43], [-11.27, 2.58, 46.3], [-1.0, 1.19, 46.3], [-11.27, 5.36, 46.3], [-1.0, 3.97, 46.3], [-1.0, 1.09, 44.17], [-11.27, 5.26, 44.17], [-1.0, 3.87, 44.17], [-11.27, 2.48, 44.17], [-11.27, 5.16, 42.03], [-1.0, 3.77, 42.03], [-11.27, 2.38, 42.03], [-1.0, 0.99, 42.03], [-1.0, 3.67, 39.9], [-11.27, 2.28, 39.9], [-1.0, 0.89, 39.9], [-11.27, 5.06, 39.9], [-11.27, 2.18, 37.77], [-1.0, 0.79, 37.77], [-11.27, 4.96, 37.77], [-1.0, 3.57, 37.77], [-0.99, 0.68, 35.69], [-11.26, 4.85, 35.69], [-0.99, 3.47, 35.66], [-11.26, 2.06, 35.68], [-11.27, 4.71, 33.54], [-0.99, 3.34, 33.59], [-11.27, 1.97, 33.55], [-0.99, 0.57, 33.57], [-9.8, 3.24, 31.38], [-11.29, 1.83, 31.46], [-9.8, 0.44, 31.54], [-11.29, 4.63, 31.5], [-3.93, 1.49, 52.69], [-2.46, 0.1, 52.69], [-3.93, 4.27, 52.69], [-2.46, 2.88, 52.69], [-2.46, 5.56, 50.56], [-3.93, 4.17, 50.56], [-2.46, 2.78, 50.56], [-3.93, 1.39, 50.56], [-3.93, 4.07, 48.43], [-2.46, 2.68, 48.43], [-3.93, 1.29, 48.43], [-2.46, 5.46, 48.43], [-2.46, 2.58, 46.3], [-3.93, 1.19, 46.3], [-2.46, 5.36, 46.3], [-3.93, 3.97, 46.3], [-3.93, 1.09, 44.17], [-2.46, 5.26, 44.17], [-3.93, 3.87, 44.17], [-2.46, 2.48, 44.17], [-2.46, 5.16, 42.03], [-3.93, 3.77, 42.03], [-2.46, 2.38, 42.03], [-3.93, 0.99, 42.03], [-3.93, 3.67, 39.9], [-2.46, 2.28, 39.9], [-3.93, 0.89, 39.9], [-2.46, 5.06, 39.9], [-2.46, 2.18, 37.77], [-3.93, 0.79, 37.77], [-2.46, 4.96, 37.77], [-3.93, 3.57, 37.77], [-3.93, 0.69, 35.69], [-2.46, 4.84, 35.72], [-3.93, 3.46, 35.7], [-2.46, 2.07, 35.73], [-2.47, 4.74, 33.6], [-3.93, 3.35, 33.6], [-2.46, 1.95, 33.62], [-3.93, 0.55, 33.66], [-1.07, 3.26, 31.38], [-2.48, 1.85, 31.66], [-1.02, 0.44, 31.59], [-2.49, 4.65, 31.58], [-6.86, 1.49, 52.69], [-5.4, 0.1, 52.69], [-6.86, 4.27, 52.69], [-5.4, 2.88, 52.69], [-5.4, 5.56, 50.56], [-6.86, 4.17, 50.56], [-5.4, 2.78, 50.56], [-6.86, 1.39, 50.56], [-6.86, 4.07, 48.43], [-5.4, 2.68, 48.43], [-6.86, 1.29, 48.43], [-5.4, 5.46, 48.43], [-5.4, 2.58, 46.3], [-6.86, 1.19, 46.3], [-5.4, 5.36, 46.3], [-6.86, 3.97, 46.3], [-6.86, 1.09, 44.17], [-5.4, 5.26, 44.17], [-6.86, 3.87, 44.17], [-5.4, 2.48, 44.17], [-5.4, 5.16, 42.03], [-6.86, 3.77, 42.03], [-5.4, 2.38, 42.03], [-6.86, 0.99, 42.03], [-6.86, 3.67, 39.9], [-5.4, 2.28, 39.9], [-6.86, 0.89, 39.9], [-5.4, 5.06, 39.9], [-5.4, 2.18, 37.77], [-6.86, 0.79, 37.77], [-5.4, 4.96, 37.77], [-6.86, 3.57, 37.77], [-6.87, 0.68, 35.69], [-5.4, 4.84, 35.72], [-6.87, 3.47, 35.66], [-5.4, 2.07, 35.73], [-5.39, 4.74, 33.61], [-6.86, 3.34, 33.59], [-5.4, 1.95, 33.62], [-6.87, 0.57, 33.57], [-3.93, 3.26, 31.58], [-5.38, 1.84, 31.67], [-3.93, 0.5, 31.48], [-5.37, 4.65, 31.59]], "largest_force_eV_per_A": 0.031}, "notes_on_the_results": {"warnings": ["Alone, the slab of CrN has states deep in its gap, as a face that isn't fully reconstructed does. Its bare levels, the dipole and the work may therefore be far from a real surface's, and so may the line-up where the crystals hardly bond.", "The joined cell has next to no gap in r²SCAN, so the offsets depend on how the states there are filled."]}, "run_times": ["structure search with the learned potential PET-MAD and D3 (248 atoms): 333 s on 16 vCPUs (AMD EPYC).", "r²SCAN+rVV10 potentials and edges of a bulk crystal in our DFT code, 2 runs (4 atoms): 5 to 7 s each on 16 vCPUs (AMD EPYC, Intel Xeon).", "HSE06 band edges of a bulk crystal in our DFT code, 2 runs (4 atoms): 6 to 26 s each on 16 vCPUs (AMD EPYC, Intel Xeon).", "r²SCAN+rVV10 relaxation of a slab in our DFT code, 5 runs (248 atoms): 1,252 to 3,864 s each on 60 vCPUs (AMD EPYC, Intel Xeon).", "r²SCAN+rVV10 single point of a slab in our DFT code, 2 runs (248 atoms): 329 to 341 s each on 60 vCPUs (AMD EPYC).", "r²SCAN+rVV10 relaxation of a slab in our DFT code, 3 runs (72 to 176 atoms): 44 to 631 s each on 16 vCPUs (AMD EPYC, Intel Xeon).", "r²SCAN+rVV10 single point of a slab in our DFT code, 3 runs (72 to 176 atoms): 24 to 98 s each on 16 vCPUs (AMD EPYC)."]}